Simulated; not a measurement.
{"material": "Cmc2₁ BaMgF₄(010) on I-42d MgSiAs₂(101)", "family": "junctions of semiconductors and insulators", "design": {"substrate": "MgSiAs2", "film": "BaMgF4", "fit": 1}, "method": "One abrupt interface between two stoichiometric slabs in vacuum, at 0 K, with the film strained to the substrate. Indices are on the axes of each space group's standard setting. Each crystal was relaxed beforehand in r²SCAN+rVV10 in VASP. The learned potential PET-MAD ranked its faces and endings, and with D3 chose the arrangement, and but for magnetic metals and some other magnets set the film's thinning and inner displacements and each slab's far face, which DFT holds as they are. r²SCAN+rVV10 in our DFT code (PAW, 480 eV, dipole correction) relaxed up to 6 Å on each side of the interface, and the same atoms of each slab alone, for up to three pairs of endings. The values are those of the pair with the highest work of separation less the cost of its two cuts, which is the potential's less what the bare slabs gain in DFT. Band edges are those of the unstrained bulk crystals in HSE06, plus any spin–orbit shift from r²SCAN in VASP, lined up by the atoms' potentials in each slab's middle, and followed to the interface along any field there.", "check_against_measurements": {"summary": "The valence offsets were compared with published measurements on 103 pairs, whatever face was measured, and the conduction offsets on 40, many of them derived from measured gaps. They were 0.91 and 0.93 eV off (root mean square). Half of the valence offsets were within 0.38 eV, but 19 missed by over 1 eV, and the worst by 3.9 eV. Sorted afterwards, those with a face that is said to be made neutral by a partly filled plane, or with a warning of a field, did no better than predicting no change, and those with a gap of over 6 eV were about 1.2 eV off. The work and the dipole are unchecked. About a fifth of the library was added after this comparison: most of its magnets, ordered alloys and semimetals, every crystal of over 24 atoms, and those with Pr, Nd or a noble gas.", "properties": {"valence offset": {"bar": "missed, with a mean error in a change of 0.92 eV, against a bar of 0.35 and 1.76 for predicting no change", "least_change_taken_as_resolved": "0.95 eV"}, "conduction offset": {"bar": "missed, with a mean error in a change of 0.70 eV, against a bar of 0.35 and 1.42 for predicting no change", "least_change_taken_as_resolved": "0.95 eV"}}}, "known_limit": "Our DFT code often warns that a k-mesh, which is shifted off Γ, lacks the crystal's symmetry. For 107 bulk crystals with that warning, the HSE06 gaps were within 0.1 eV of VASP's. Its effect on the slabs is untested.", "warnings": ["Nothing tests how far the two crystals would react in time, or whether this interface could be grown. Other faces, endings or oxygen contents can give very different values."], "caution": "Some of these results are doubtful; see the notes after them.", "substrate": {"formula": "MgSiAs2", "space_group": "I-42d", "lattice_lengths_A": [5.901, 5.901, 10.67], "face": "(101)", "cells_in_the_ending": 2, "outer_planes_before_relaxing": "Mg, As at 0.6 Å, Mg at 1.3 Å, As₂ at 2.1 Å", "on_the_relaxed_bare_face": "each element's outermost atom lies at a depth of 0.0 Å for As, 0.6 Å for Mg and 2.1 Å for Si", "hse06_gap_eV": 1.76, "r2scan_rvv10_gap_without_spin_orbit_coupling_eV": 1.47, "spin_orbit_coupling_included": true, "bare_ionisation_energy_eV": 5.25, "bare_electron_affinity_eV": 3.5}, "film": {"formula": "BaMgF4", "space_group": "Cmc2_1", "lattice_lengths_A": [4.108, 14.245, 5.765], "face": "(010)", "cells_in_the_ending": 1, "outer_planes_before_relaxing": "F, F at 0.4 Å, Ba at 0.7 Å, MgF at 1.6 Å", "on_the_relaxed_bare_face": "each element's outermost atom lies at a depth of 0.0 Å for F, 0.9 Å for Ba and 1.4 Å for Mg", "note": "The lattice lengths are the unstrained crystal's, and the bare levels the strained film's.", "hse06_gap_eV": 9.46, "r2scan_rvv10_gap_without_spin_orbit_coupling_eV": 8.11, "spin_orbit_coupling_included": true, "bare_ionisation_energy_eV": 10.11, "bare_electron_affinity_eV": 0.65}, "fit": "3 cells of BaMgF₄(010) on 2 of MgSiAs₂(101), with [001] along [010], in 71.9 Å² and 188 atoms; the film is strained by +2.4% and −1.1% in the plane and −0.3% along its normal", "values": {"valence_offset_eV": -5.25, "conduction_offset_eV": 2.46, "work_of_separation_J_per_m2": 0.6, "shortest_distance_across_A": 1.96, "interface_dipole_eV": -0.39, "alignment": "straddling (type I), with the lower conduction edge in MgSiAs₂ and the higher valence edge in MgSiAs₂"}, "standard_errors": {}, "definitions": {"valence_offset_eV": "The film's valence edge less the substrate's.", "conduction_offset_eV": "The film's conduction edge less the substrate's.", "work_of_separation_J_per_m2": "The energy to part the interface into two relaxed slabs, with the film still strained.", "shortest_distance_across_A": "The shortest distance between an atom of the substrate and one of the film.", "interface_dipole_eV": "How far joining raises the film's levels against the substrate's, from where a common vacuum level puts them."}, "search": ["the learned potential PET-MAD, with D3's dispersion, relaxed 32 placings of 2 pairs of endings, and has a work of separation of 0.69 J/m² for this one", "MgSiAs₂(101) is made neutral by a partly filled outer plane, and ends, before relaxing and in 2 cells of its face, in Mg, As at 0.6 Å, Mg at 1.3 Å, As₂ at 2.1 Å", "BaMgF₄ ends, before relaxing and in one cell of its face, in F, F at 0.4 Å, Ba at 0.7 Å, MgF at 1.6 Å"], "other_endings": ["in the same DFT with MgSiAs₂ ending in As, Mg₂ at 0.6 Å, As₂ at 1.5 Å, Si₂ at 1.9 Å, which ranks 0.10 J/m² behind: valence offset −5.51 eV, conduction offset +2.19 eV, dipole −0.50 eV and work of separation 0.60 J/m², with a bare ionisation energy of 5.10 eV for MgSiAs₂ and F–Mg nearest across (its joined cell's furthest atom, of Mg, moved 2.01 Å; less sure, for a rearranged joined cell and a rearranged bare slab)"], "bonding": "shortest distance across 1.96 Å (F–Mg, the film's atom first); contacts within 1.17 times their covalent radii and 0.7 Å of both atoms' shortest: F–Mg 4.2 per nm² at 1.96–2.03 Å, Ba–As 4.2 per nm² at 3.12–3.57 Å", "structure": {"cell_A": [[5.901, 0.0, 0.0], [0.0, 12.193, 0.0], [0.0, 0.0, 60.48]], "symbols": "Mg As Mg As As Si Si As As Si Si As As Mg Mg As As Mg Mg As As Si Si As As Si Si As As Mg Mg As As Mg Mg As As Si Si As As Si Si As As Mg Mg As As Mg Mg As As Si Si As As Si Si As As Mg Mg As As Mg Mg As As Si Si As As Si Si As As Mg As Mg F F Ba Mg F F F F Mg Ba F F F F Ba Mg F F F F Mg Ba F F F F Ba Mg F F F F Mg Ba F F F F Ba Mg F F F F Mg Ba F F F F Ba Mg F F F F Mg Ba F F F F Ba Mg F F F F Mg Ba F F F F Ba Mg F F F F Mg Ba F F F F Ba Mg F F F F Mg Ba F F F F Ba Mg F F F F Mg Ba F F", "substrate_atoms": 80, "positions_from_the_learned_potential_A": [[0.7, 9.88, 7.4], [1.97, 11.89, 6.56], [0.47, 1.37, 7.84], [4.25, 9.48, 8.34], [1.63, 3.75, 8.15], [2.98, 11.47, 8.6], [0.31, 5.35, 9.17], [1.26, 7.45, 9.1], [4.25, 1.16, 9.36], [5.79, 9.17, 10.08], [3.0, 3.05, 9.96], [1.5, 10.92, 10.44], [4.38, 4.93, 10.47], [0.04, 0.71, 11.32], [2.86, 6.97, 11.18], [4.6, 8.71, 12.01], [1.71, 2.65, 11.92], [2.95, 10.63, 12.59], [0.0, 4.53, 12.59], [4.43, 0.42, 13.42], [1.48, 6.52, 13.42], [2.95, 2.2, 13.88], [0.0, 8.29, 13.88], [1.26, 10.17, 14.52], [4.21, 4.08, 14.52], [0.0, 12.06, 15.17], [2.95, 5.96, 15.17], [1.48, 1.64, 15.63], [4.43, 7.74, 15.63], [0.0, 3.63, 16.46], [2.95, 9.72, 16.46], [4.64, 11.6, 17.11], [1.69, 5.51, 17.11], [2.95, 1.29, 17.75], [0.0, 7.39, 17.75], [4.43, 3.28, 18.58], [1.48, 9.37, 18.58], [2.95, 5.05, 19.04], [0.0, 11.15, 19.04], [1.26, 0.84, 19.69], [4.21, 6.93, 19.69], [0.0, 2.72, 20.33], [2.95, 8.82, 20.33], [1.48, 4.5, 20.79], [4.43, 10.59, 20.79], [0.0, 6.48, 21.62], [2.95, 0.38, 21.62], [4.64, 2.27, 22.27], [1.69, 8.36, 22.27], [2.95, 4.15, 22.92], [0.0, 10.24, 22.92], [4.43, 6.13, 23.75], [1.48, 0.03, 23.75], [2.95, 7.91, 24.21], [0.0, 1.81, 24.21], [1.26, 3.69, 24.85], [4.21, 9.79, 24.85], [0.0, 5.57, 25.5], [2.95, 11.67, 25.5], [1.48, 7.35, 25.96], [4.43, 1.26, 25.96], [0.0, 9.34, 26.79], [2.95, 3.24, 26.79], [4.66, 5.1, 27.46], [1.67, 11.25, 27.39], [2.96, 6.99, 28.1], [5.81, 0.78, 28.21], [4.37, 9.05, 28.77], [1.38, 2.85, 28.92], [2.87, 10.77, 29.34], [5.89, 4.73, 29.46], [1.28, 6.59, 30.03], [4.21, 0.3, 30.31], [5.82, 8.5, 30.53], [3.23, 2.35, 30.2], [1.25, 10.44, 30.98], [4.47, 4.01, 31.25], [2.9, 6.05, 32.04], [4.66, 7.85, 32.35], [3.1, 9.81, 32.72], [4.68, 1.78, 53.92], [1.72, 1.78, 53.52], [3.25, 11.94, 53.05], [0.1, 1.78, 52.48], [0.03, 11.94, 52.29], [4.23, 1.78, 51.41], [1.23, 1.78, 50.84], [2.95, 11.94, 50.05], [3.0, 1.78, 49.89], [0.26, 11.94, 49.05], [4.54, 1.78, 48.73], [1.83, 1.78, 48.34], [4.78, 11.94, 46.82], [1.59, 3.81, 46.43], [3.21, 1.78, 46.1], [0.05, 11.94, 45.26], [5.9, 1.78, 45.13], [4.16, 11.94, 44.35], [1.21, 11.94, 43.7], [2.95, 1.78, 42.93], [3.0, 11.94, 42.79], [0.26, 1.78, 41.95], [4.54, 11.94, 41.63], [1.83, 3.81, 41.24], [4.78, 1.78, 39.72], [1.59, 1.78, 39.33], [3.22, 11.97, 39.06], [0.04, 1.83, 38.15], [5.89, 11.95, 37.96], [4.14, 1.81, 37.22], [1.18, 1.85, 36.57], [2.88, 3.8, 35.63], [3.0, 1.79, 35.61], [0.31, 3.73, 34.54], [4.61, 1.73, 34.55], [1.78, 1.62, 34.08], [4.68, 5.84, 53.92], [1.72, 5.84, 53.52], [3.25, 3.81, 53.05], [0.1, 5.84, 52.48], [0.03, 3.81, 52.29], [4.23, 5.84, 51.41], [1.23, 5.84, 50.84], [2.95, 3.81, 50.05], [3.0, 5.84, 49.89], [0.26, 3.81, 49.05], [4.54, 5.84, 48.73], [1.83, 5.84, 48.34], [4.78, 3.81, 46.82], [1.59, 7.87, 46.43], [3.21, 5.84, 46.1], [0.05, 3.81, 45.26], [5.9, 5.84, 45.13], [4.16, 3.81, 44.35], [1.21, 3.81, 43.7], [2.95, 5.84, 42.93], [3.0, 3.81, 42.79], [0.26, 5.84, 41.95], [4.54, 3.81, 41.63], [1.83, 7.87, 41.24], [4.78, 5.84, 39.72], [1.59, 5.84, 39.33], [3.22, 3.81, 39.06], [0.05, 5.8, 38.14], [5.88, 3.83, 38.05], [4.1, 5.87, 37.26], [1.2, 5.81, 36.48], [2.99, 7.89, 35.7], [3.03, 5.8, 35.61], [0.1, 7.88, 35.19], [4.71, 5.72, 34.7], [2.04, 5.81, 33.81], [4.68, 9.91, 53.92], [1.72, 9.91, 53.52], [3.25, 7.87, 53.05], [0.1, 9.91, 52.48], [0.03, 7.87, 52.29], [4.23, 9.9, 51.41], [1.23, 9.91, 50.84], [2.95, 7.87, 50.05], [3.0, 9.9, 49.89], [0.26, 7.87, 49.05], [4.54, 9.9, 48.73], [1.83, 9.9, 48.34], [4.78, 7.88, 46.82], [1.59, 11.94, 46.43], [3.21, 9.91, 46.1], [0.05, 7.88, 45.26], [5.9, 9.91, 45.13], [4.16, 7.87, 44.35], [1.21, 7.88, 43.7], [2.95, 9.91, 42.93], [3.0, 7.87, 42.79], [0.26, 9.91, 41.95], [4.54, 7.87, 41.63], [1.83, 11.94, 41.24], [4.78, 9.91, 39.72], [1.59, 9.91, 39.33], [3.23, 7.85, 39.1], [0.07, 9.91, 38.21], [0.02, 7.84, 38.02], [4.33, 9.84, 37.08], [1.25, 9.88, 36.66], [2.85, 11.94, 35.96], [2.97, 9.94, 35.73], [0.25, 11.98, 35.05], [4.27, 10.31, 34.32], [1.75, 9.85, 34.16]], "relaxed_positions_A": [[0.7, 9.88, 7.4], [1.97, 11.89, 6.56], [0.47, 1.37, 7.84], [4.25, 9.48, 8.34], [1.63, 3.75, 8.15], [2.98, 11.47, 8.6], [0.31, 5.35, 9.17], [1.26, 7.45, 9.1], [4.25, 1.16, 9.36], [5.79, 9.17, 10.08], [3.0, 3.05, 9.96], [1.5, 10.92, 10.44], [4.38, 4.93, 10.47], [0.04, 0.71, 11.32], [2.86, 6.97, 11.18], [4.6, 8.71, 12.01], [1.71, 2.65, 11.92], [2.95, 10.63, 12.59], [0.0, 4.53, 12.59], [4.43, 0.42, 13.42], [1.48, 6.52, 13.42], [2.95, 2.2, 13.88], [0.0, 8.29, 13.88], [1.26, 10.17, 14.52], [4.21, 4.08, 14.52], [0.0, 12.06, 15.17], [2.95, 5.96, 15.17], [1.48, 1.64, 15.63], [4.43, 7.74, 15.63], [0.0, 3.63, 16.46], [2.95, 9.72, 16.46], [4.64, 11.6, 17.11], [1.69, 5.51, 17.11], [2.95, 1.29, 17.75], [0.0, 7.39, 17.75], [4.43, 3.28, 18.58], [1.48, 9.37, 18.58], [2.95, 5.05, 19.04], [0.0, 11.15, 19.04], [1.26, 0.84, 19.69], [4.21, 6.93, 19.69], [0.0, 2.72, 20.33], [2.95, 8.82, 20.33], [1.48, 4.5, 20.79], [4.43, 10.59, 20.79], [0.0, 6.48, 21.62], [2.95, 0.38, 21.62], [4.64, 2.27, 22.27], [1.69, 8.36, 22.27], [2.95, 4.15, 22.92], [0.0, 10.24, 22.92], [4.43, 6.13, 23.75], [1.48, 0.03, 23.75], [2.95, 7.91, 24.21], [0.0, 1.81, 24.21], [1.26, 3.69, 24.85], [4.21, 9.79, 24.85], [0.0, 5.57, 25.5], [2.95, 11.67, 25.5], [1.48, 7.35, 25.96], [4.43, 1.26, 25.96], [0.0, 9.34, 26.79], [2.95, 3.24, 26.79], [4.65, 5.1, 27.47], [1.68, 11.26, 27.4], [2.92, 6.95, 28.09], [5.81, 0.79, 28.19], [4.36, 8.99, 28.76], [1.36, 2.85, 28.95], [2.9, 10.74, 29.32], [5.87, 4.73, 29.46], [1.29, 6.55, 30.07], [4.18, 0.33, 30.29], [5.79, 8.44, 30.54], [3.22, 2.4, 30.21], [1.28, 10.34, 30.94], [4.51, 3.97, 31.3], [2.9, 6.01, 32.12], [4.7, 7.83, 32.42], [2.95, 9.62, 32.8], [4.52, 1.97, 53.94], [1.56, 1.97, 53.54], [3.09, 12.13, 53.07], [-0.06, 1.97, 52.5], [-0.13, 12.13, 52.32], [4.07, 1.97, 51.43], [1.07, 1.97, 50.86], [2.79, 12.13, 50.07], [2.84, 1.97, 49.92], [0.1, 12.13, 49.08], [4.38, 1.97, 48.75], [1.67, 1.97, 48.36], [4.62, 12.13, 46.84], [1.43, 4.0, 46.45], [3.05, 1.97, 46.12], [-0.11, 12.13, 45.29], [5.74, 1.97, 45.15], [4.0, 12.13, 44.38], [1.05, 12.13, 43.73], [2.79, 1.97, 42.95], [2.84, 12.13, 42.82], [0.1, 1.97, 41.98], [4.38, 12.13, 41.65], [1.67, 4.0, 41.26], [4.62, 1.97, 39.74], [1.43, 1.97, 39.35], [3.04, 12.16, 39.0], [-0.1, 1.94, 38.15], [5.71, 12.13, 38.18], [4.0, 2.02, 37.26], [1.12, 2.07, 36.65], [2.81, 3.97, 35.74], [2.85, 1.87, 35.64], [0.14, 3.86, 34.95], [4.48, 1.8, 34.55], [1.65, 1.87, 34.05], [4.52, 6.03, 53.94], [1.56, 6.03, 53.54], [3.09, 4.0, 53.07], [-0.06, 6.03, 52.5], [-0.13, 4.0, 52.32], [4.07, 6.03, 51.43], [1.07, 6.03, 50.86], [2.79, 4.0, 50.07], [2.84, 6.03, 49.92], [0.1, 4.0, 49.08], [4.38, 6.03, 48.75], [1.67, 6.03, 48.36], [4.62, 4.0, 46.84], [1.43, 8.06, 46.45], [3.05, 6.03, 46.12], [-0.11, 4.0, 45.29], [5.74, 6.03, 45.15], [4.0, 4.0, 44.38], [1.05, 4.0, 43.73], [2.79, 6.03, 42.95], [2.84, 4.0, 42.82], [0.1, 6.03, 41.98], [4.38, 4.0, 41.65], [1.67, 8.06, 41.26], [4.62, 6.03, 39.74], [1.43, 6.03, 39.35], [3.06, 3.98, 39.02], [-0.1, 6.01, 38.18], [5.72, 4.03, 38.0], [3.94, 6.12, 37.29], [1.08, 6.04, 36.53], [2.84, 8.09, 35.58], [2.89, 5.99, 35.61], [-0.1, 8.16, 35.33], [4.61, 5.91, 34.79], [1.98, 5.82, 33.84], [4.52, 10.1, 53.94], [1.56, 10.1, 53.54], [3.09, 8.06, 53.07], [-0.06, 10.1, 52.5], [-0.13, 8.06, 52.32], [4.07, 10.09, 51.43], [1.07, 10.1, 50.86], [2.79, 8.06, 50.07], [2.84, 10.09, 49.92], [0.1, 8.06, 49.08], [4.38, 10.1, 48.75], [1.67, 10.1, 48.36], [4.62, 8.07, 46.84], [1.43, 12.13, 46.45], [3.05, 10.1, 46.12], [-0.11, 8.07, 45.29], [5.74, 10.1, 45.15], [4.0, 8.07, 44.38], [1.05, 8.07, 43.73], [2.79, 10.1, 42.95], [2.84, 8.06, 42.82], [0.1, 10.1, 41.98], [4.38, 8.06, 41.65], [1.67, 12.13, 41.26], [4.62, 10.1, 39.74], [1.43, 10.1, 39.35], [3.06, 8.07, 39.07], [-0.09, 10.16, 38.21], [-0.14, 8.04, 38.1], [4.15, 9.96, 37.1], [1.16, 10.0, 36.75], [2.72, 12.14, 36.03], [2.79, 10.25, 35.73], [0.03, 12.24, 33.4], [4.08, 10.49, 34.24], [1.56, 10.06, 34.16]], "largest_force_eV_per_A": 0.046}, "notes_on_the_results": {"warnings": ["MgSiAs₂'s bare levels, and so the dipole, are those of its partly filled plane, and may be far from a real surface's. So may the line-up, where the crystals hardly bond.", "The joined cell has rearranged, moving an atom of Ba in BaMgF₄ by 1.5 Å, and another search could end elsewhere."]}, "run_times": ["structure search with the learned potential PET-MAD and D3 (188 atoms): 527 s on 16 vCPUs (AMD EPYC).", "r²SCAN+rVV10 potentials and edges of a bulk crystal in our DFT code, 2 runs (8 to 12 atoms): 6 to 14 s each on 16 vCPUs (AMD EPYC, Intel Xeon).", "HSE06 band edges of a bulk crystal in our DFT code, 2 runs (8 to 12 atoms): 13 to 16 s each on 16 vCPUs (AMD EPYC).", "r²SCAN+rVV10 relaxation of a slab in our DFT code, 5 runs (80 to 188 atoms): 122 to 3,713 s each on 16 vCPUs (Intel Xeon).", "r²SCAN+rVV10 single point of a slab in our DFT code, 5 runs (80 to 188 atoms): 90 to 505 s each on 16 vCPUs (Intel Xeon)."]}